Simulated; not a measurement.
{"material": "I-42d MgGeP₂(100) on R-3m CaCN₂(01-12)", "family": "junctions of semiconductors and insulators", "design": {"substrate": "CaCN2", "film": "MgGeP2", "fit": 1}, "method": "One abrupt interface between two stoichiometric slabs in vacuum, at 0 K, with the film strained to the substrate. Indices are on the axes of each space group's standard setting. Each crystal was relaxed beforehand in r²SCAN+rVV10 in VASP. The learned potential PET-MAD ranked its faces and endings, and with D3 chose the arrangement, and but for magnetic metals and some other magnets set the film's thinning and inner displacements and each slab's far face, which DFT holds as they are. r²SCAN+rVV10 in our DFT code (PAW, 480 eV, dipole correction) relaxed up to 6 Å on each side of the interface, and the same atoms of each slab alone, for up to three pairs of endings. The values are those of the pair with the highest work of separation less the cost of its two cuts, which is the potential's. Band edges are those of the unstrained bulk crystals in HSE06, plus any spin–orbit shift from r²SCAN in VASP, lined up by the atoms' potentials in each slab's middle, and followed to the interface along any field there.", "check_against_measurements": {"summary": "The valence offsets were compared with published measurements on 103 pairs, whatever face was measured, and the conduction offsets on 40, many of them derived from measured gaps. They were 0.91 and 0.93 eV off (root mean square). Half of the valence offsets were within 0.38 eV, but 19 missed by over 1 eV, and the worst by 3.9 eV. Sorted afterwards, those with a face that is said to be made neutral by a partly filled plane, or with a warning of a field, did no better than predicting no change, and those with a gap of over 6 eV were about 1.2 eV off. The work and the dipole are unchecked. About a fifth of the library was added after this comparison: most of its magnets, ordered alloys and semimetals, every crystal of over 24 atoms, and those with Pr, Nd or a noble gas.", "properties": {"valence offset": {"bar": "missed, with a mean error in a change of 0.92 eV, against a bar of 0.35 and 1.76 for predicting no change", "least_change_taken_as_resolved": "0.95 eV"}, "conduction offset": {"bar": "missed, with a mean error in a change of 0.70 eV, against a bar of 0.35 and 1.42 for predicting no change", "least_change_taken_as_resolved": "0.95 eV"}}}, "warnings": ["Nothing tests whether the two crystals would react, or whether this interface could be grown. Other faces, endings or oxygen contents can give very different values."], "caution": "Some of these results are doubtful; see the notes after them.", "substrate": {"formula": "CaCN2", "space_group": "R-3m", "lattice_lengths_A": [3.667, 3.667, 14.834], "face": "(01-12)", "cells_in_the_ending": 1, "outer_planes_before_relaxing": "N, CaC at 0.5 Å, N at 1.0 Å, N at 2.9 Å", "hse06_gap_eV": 4.85, "r2scan_rvv10_gap_without_spin_orbit_coupling_eV": 3.92, "spin_orbit_coupling_included": false, "bare_ionisation_energy_eV": 5.4, "bare_electron_affinity_eV": 0.55}, "film": {"formula": "MgGeP2", "space_group": "I-42d", "lattice_lengths_A": [5.746, 5.746, 10.588], "face": "(100)", "cells_in_the_ending": 1, "outer_planes_before_relaxing": "P₂, Mg₂Ge₂ at 1.4 Å, P₃ at 2.8 Å", "note": "The lattice lengths are the unstrained crystal's, and the bare levels the strained film's.", "hse06_gap_eV": 2.09, "r2scan_rvv10_gap_without_spin_orbit_coupling_eV": 1.67, "spin_orbit_coupling_included": true, "bare_ionisation_energy_eV": 5.68, "bare_electron_affinity_eV": 3.6}, "fit": "2 cells of MgGeP₂(100) on 6 of CaCN₂(01-12), with [001] along [01-1-1], in 118.3 Å² and 280 atoms; the film is strained by +1.6% and −4.3% in the plane and +1.4% along its normal", "values": {"valence_offset_eV": 1.64, "conduction_offset_eV": -1.13, "work_of_separation_J_per_m2": 0.41, "shortest_distance_across_A": 1.81, "interface_dipole_eV": 1.92, "alignment": "straddling (type I), with the lower conduction edge in MgGeP₂ and the higher valence edge in MgGeP₂"}, "standard_errors": {}, "definitions": {"valence_offset_eV": "The film's valence edge less the substrate's.", "conduction_offset_eV": "The film's conduction edge less the substrate's.", "work_of_separation_J_per_m2": "The energy to part the interface into two relaxed slabs, with the film still strained.", "shortest_distance_across_A": "The shortest distance between an atom of the substrate and one of the film.", "interface_dipole_eV": "How far joining raises the film's levels against the substrate's, from where a common vacuum level puts them."}, "search": ["the learned potential PET-MAD, with D3's dispersion, relaxed 32 placings of 2 pairs of endings, and has a work of separation of 0.50 J/m² for this one", "CaCN₂ ends, before relaxing and in one cell of its face, in N, CaC at 0.5 Å, N at 1.0 Å, N at 2.9 Å", "MgGeP₂ ends, before relaxing and in one cell of its face, in P₂, Mg₂Ge₂ at 1.4 Å, P₃ at 2.8 Å"], "other_endings": ["in the same DFT with MgGeP₂ ending in P₂, Mg₂Ge₂ at 1.6 Å, P₃ at 3.0 Å, which ranks 0.31 J/m² behind: valence offset +1.67 eV, conduction offset −1.10 eV, dipole +2.35 eV and work of separation 0.25 J/m² (its joined cell's furthest atom, of P, moved 1.39 Å; less sure, for states deep in a bare slab's gap, a rearranged joined cell and a rearranged bare slab)"], "bonding": "shortest distance across 1.81 Å (P–N, the film's atom first); contacts within 1.17 times their covalent radii and 0.7 Å of both atoms' shortest: P–N 0.8 per nm² at 1.81 Å, Mg–N 1.7 per nm² at 2.12 Å, P–Ca 2.5 per nm² at 2.83–3.22 Å", "structure": {"cell_A": [[0.0, 10.758, 0.0], [-11.001, 0.0, 0.0], [0.0, 0.0, 53.76]], "symbols": "N Ca C N N Ca C N N Ca C N N Ca C N N Ca C N N Ca C N N Ca C N N Ca C N N Ca C N N Ca C N N Ca C N N Ca C N N Ca C N N Ca C N N Ca C N N Ca C N N Ca C N N Ca C N N Ca C N N Ca C N N Ca C N N Ca C N N Ca C N N Ca C N N Ca C N N Ca C N N Ca C N N Ca C N N Ca C N N Ca C N N Ca C N N Ca C N N Ca C N N Ca C N N Ca C N N Ca C N N Ca C N N Ca C N N Ca C N N Ca C N N Ca C N N Ca C N P P Mg Mg Ge Ge P P P P Mg Mg Ge Ge P P P P Mg Mg Ge Ge P P P P Mg Mg Ge Ge P P P P Mg Mg Ge Ge P P P P Mg Mg Ge Ge P P P P Mg Mg Ge Ge P P P P Mg Mg Ge Ge P P P P Mg Mg Ge Ge P P P P Mg Mg Ge Ge P P P P Mg Mg Ge Ge P P P P Mg Mg Ge Ge P P P P Mg Mg Ge Ge P P P P Mg Mg Ge Ge P P", "substrate_atoms": 168, "positions_from_the_learned_potential_A": [[-5.5, 1.68, 6.68], [-7.33, 3.15, 7.12], [-5.5, 0.52, 7.05], [-5.5, 4.72, 7.44], [-7.33, 2.97, 9.53], [-5.5, 4.52, 9.94], [-7.33, 1.83, 9.99], [-3.67, 0.7, 10.45], [-5.5, 4.2, 12.41], [-7.33, 0.38, 12.89], [-5.5, 3.07, 12.89], [-5.5, 1.94, 13.37], [-7.33, 0.07, 15.32], [-5.5, 1.63, 15.81], [-7.33, 4.32, 15.81], [-3.67, 3.19, 16.29], [-5.5, 1.32, 18.24], [-7.33, 2.88, 18.73], [-5.5, 0.19, 18.73], [-5.5, 4.44, 19.21], [-7.36, 2.55, 21.22], [-5.52, 4.08, 21.62], [-7.32, 1.46, 21.78], [-3.74, 0.36, 22.25], [-5.53, 3.8, 24.23], [-7.44, 0.06, 24.78], [-5.3, 2.85, 24.97], [-5.07, 1.89, 25.71], [-5.5, 7.06, 6.68], [-7.33, 8.53, 7.12], [-5.5, 5.9, 7.05], [-5.5, 10.1, 7.44], [-7.33, 8.34, 9.53], [-5.5, 9.9, 9.94], [-7.33, 7.21, 9.99], [-3.67, 6.07, 10.45], [-5.5, 9.58, 12.41], [-7.33, 5.76, 12.89], [-5.5, 8.45, 12.89], [-5.5, 7.32, 13.37], [-7.33, 5.45, 15.32], [-5.5, 7.01, 15.81], [-7.33, 9.7, 15.81], [-3.67, 8.57, 16.29], [-5.5, 6.7, 18.24], [-7.33, 8.26, 18.73], [-5.5, 5.57, 18.73], [-5.5, 9.82, 19.21], [-7.3, 7.95, 21.23], [-5.49, 9.56, 21.67], [-7.3, 6.82, 21.68], [-3.78, 5.67, 22.04], [-5.48, 9.3, 24.39], [-7.37, 5.4, 24.47], [-5.51, 8.19, 24.85], [-5.57, 7.01, 25.25], [-1.83, 1.68, 6.68], [-3.66, 3.15, 7.12], [-1.83, 0.52, 7.05], [-1.83, 4.72, 7.44], [-3.67, 2.97, 9.53], [-1.83, 4.52, 9.94], [-3.67, 1.83, 9.99], [-11.0, 0.7, 10.45], [-1.83, 4.2, 12.41], [-3.67, 0.38, 12.89], [-1.83, 3.07, 12.89], [-1.83, 1.94, 13.37], [-3.67, 0.07, 15.32], [-1.83, 1.63, 15.81], [-3.67, 4.32, 15.81], [-0.0, 3.19, 16.29], [-1.83, 1.32, 18.24], [-3.67, 2.88, 18.73], [-1.83, 0.19, 18.73], [-1.83, 4.44, 19.21], [-3.65, 2.58, 21.21], [-1.82, 4.18, 21.64], [-3.69, 1.47, 21.73], [-10.93, 0.36, 22.13], [-1.78, 3.97, 24.23], [-3.49, 0.12, 24.67], [-1.73, 2.78, 24.58], [-1.7, 1.61, 24.91], [-1.83, 7.06, 6.68], [-3.66, 8.53, 7.12], [-1.83, 5.9, 7.05], [-1.83, 10.1, 7.44], [-3.67, 8.34, 9.53], [-1.83, 9.9, 9.94], [-3.67, 7.21, 9.99], [-11.0, 6.07, 10.45], [-1.83, 9.58, 12.41], [-3.67, 5.76, 12.89], [-1.83, 8.45, 12.89], [-1.83, 7.32, 13.37], [-3.67, 5.45, 15.32], [-1.83, 7.01, 15.81], [-3.67, 9.7, 15.81], [-0.0, 8.57, 16.29], [-1.83, 6.7, 18.24], [-3.67, 8.26, 18.73], [-1.83, 5.57, 18.73], [-1.83, 9.82, 19.21], [-3.69, 7.99, 21.22], [-1.83, 9.6, 21.59], [-3.73, 6.83, 21.63], [-10.95, 5.7, 22.05], [-1.79, 9.4, 23.95], [-3.63, 5.39, 24.4], [-1.91, 8.18, 24.09], [-2.02, 6.99, 24.24], [-9.17, 1.68, 6.68], [-11.0, 3.15, 7.12], [-9.16, 0.52, 7.05], [-9.16, 4.72, 7.44], [-0.0, 2.97, 9.53], [-9.17, 4.52, 9.94], [-11.0, 1.83, 9.99], [-7.33, 0.7, 10.45], [-9.17, 4.2, 12.41], [0.0, 0.38, 12.89], [-9.17, 3.07, 12.89], [-9.17, 1.94, 13.37], [-11.0, 0.07, 15.32], [-9.17, 1.63, 15.81], [0.0, 4.32, 15.81], [-7.33, 3.19, 16.29], [-9.17, 1.32, 18.24], [0.0, 2.88, 18.73], [-9.17, 0.19, 18.73], [-9.17, 4.44, 19.21], [-0.01, 2.63, 21.19], [-9.18, 4.14, 21.64], [-10.98, 1.5, 21.66], [-7.27, 0.38, 22.36], [-9.23, 3.85, 24.29], [-10.99, 0.01, 24.54], [-9.26, 2.78, 24.88], [-9.26, 1.69, 25.48], [-9.17, 7.06, 6.68], [-11.0, 8.53, 7.12], [-9.16, 5.9, 7.05], [-9.16, 10.1, 7.44], [-0.0, 8.34, 9.53], [-9.17, 9.9, 9.94], [-11.0, 7.21, 9.99], [-7.33, 6.07, 10.45], [-9.17, 9.58, 12.41], [0.0, 5.76, 12.89], [-9.17, 8.45, 12.89], [-9.17, 7.32, 13.37], [-11.0, 5.45, 15.32], [-9.17, 7.01, 15.81], [0.0, 9.7, 15.81], [-7.33, 8.57, 16.29], [-9.17, 6.7, 18.24], [0.0, 8.26, 18.73], [-9.17, 5.57, 18.73], [-9.17, 9.82, 19.21], [-10.99, 8.0, 21.18], [-9.14, 9.56, 21.64], [-10.97, 6.85, 21.61], [-7.3, 5.67, 22.14], [-9.13, 9.3, 24.01], [-0.04, 5.66, 24.44], [-9.09, 8.13, 24.38], [-9.05, 6.96, 24.72], [-8.11, 7.5, 47.08], [-6.45, 8.95, 46.86], [-9.39, 1.81, 45.25], [-7.47, 5.7, 45.44], [-9.91, 8.12, 45.54], [-7.57, 10.66, 45.61], [-8.67, 9.34, 44.04], [-6.02, 1.12, 44.24], [-5.5, 6.49, 44.23], [-8.49, 3.85, 44.03], [-7.09, 7.89, 42.71], [-10.04, 10.69, 42.57], [-7.09, 2.51, 42.71], [-9.88, 5.2, 42.68], [-5.75, 3.86, 41.4], [-8.65, 6.55, 41.22], [-8.35, 1.17, 41.22], [-5.75, 9.24, 41.04], [-9.88, 2.53, 39.76], [-7.12, 5.19, 39.77], [-9.87, 7.89, 39.77], [-7.13, 10.59, 39.77], [-8.5, 9.24, 38.49], [-5.9, 1.17, 38.31], [-5.6, 6.55, 38.31], [-8.5, 3.86, 38.13], [-7.13, 7.9, 36.85], [-9.87, 10.57, 36.85], [-7.12, 2.51, 36.85], [-9.88, 5.22, 36.85], [-5.75, 3.86, 35.58], [-8.65, 6.55, 35.39], [-8.35, 1.17, 35.4], [-5.75, 9.24, 35.21], [-9.88, 2.53, 33.94], [-7.12, 5.19, 33.94], [-9.87, 7.89, 33.94], [-7.13, 10.59, 33.94], [-8.5, 9.24, 32.67], [-5.9, 1.17, 32.48], [-5.6, 6.55, 32.48], [-8.49, 3.89, 32.31], [-7.21, 7.83, 31.04], [-9.67, 0.03, 31.14], [-7.13, 2.55, 31.02], [-9.92, 5.13, 31.0], [-5.68, 3.77, 29.67], [-8.82, 6.55, 29.47], [-8.2, 1.21, 29.51], [-5.61, 9.05, 29.55], [-4.9, 1.91, 27.8], [-6.75, 5.71, 28.5], [-4.08, 7.93, 28.27], [-6.73, 10.64, 28.26], [-8.48, 9.56, 27.15], [-4.98, 6.32, 26.78], [-2.61, 7.5, 47.08], [-0.95, 8.95, 46.86], [-3.89, 1.81, 45.25], [-1.97, 5.7, 45.44], [-4.41, 8.12, 45.54], [-2.07, 10.66, 45.61], [-3.17, 9.34, 44.04], [-0.52, 1.12, 44.24], [-11.0, 6.49, 44.23], [-2.99, 3.85, 44.03], [-1.59, 7.89, 42.71], [-4.54, 10.69, 42.57], [-1.59, 2.51, 42.71], [-4.38, 5.2, 42.68], [-0.25, 3.86, 41.4], [-3.15, 6.55, 41.22], [-2.85, 1.17, 41.22], [-0.25, 9.24, 41.04], [-4.38, 2.53, 39.76], [-1.62, 5.19, 39.77], [-4.37, 7.89, 39.77], [-1.63, 10.59, 39.77], [-3.0, 9.24, 38.49], [-0.4, 1.17, 38.31], [-0.1, 6.55, 38.31], [-3.0, 3.86, 38.13], [-1.63, 7.9, 36.85], [-4.37, 10.57, 36.85], [-1.62, 2.51, 36.85], [-4.38, 5.22, 36.85], [-0.25, 3.86, 35.58], [-3.15, 6.55, 35.39], [-2.85, 1.17, 35.4], [-0.25, 9.24, 35.21], [-4.38, 2.53, 33.94], [-1.62, 5.19, 33.94], [-4.37, 7.89, 33.94], [-1.63, 10.59, 33.94], [-3.0, 9.24, 32.67], [-0.4, 1.17, 32.48], [-0.1, 6.55, 32.48], [-2.94, 3.79, 32.3], [-1.65, 7.88, 31.1], [-4.3, 10.62, 31.0], [-1.63, 2.48, 30.89], [-4.36, 5.11, 31.08], [-0.05, 3.63, 29.6], [-3.08, 6.38, 29.65], [-2.89, 1.21, 29.33], [-0.22, 9.45, 29.88], [-9.69, 1.15, 27.45], [-1.16, 5.53, 28.4], [-9.99, 8.28, 28.38], [-1.17, 0.03, 28.24], [-2.3, 8.99, 27.08], [-0.64, 7.52, 26.86]], "relaxed_positions_A": [[-5.5, 1.68, 6.68], [-7.33, 3.15, 7.12], [-5.5, 0.52, 7.05], [-5.5, 4.72, 7.44], [-7.33, 2.97, 9.53], [-5.5, 4.52, 9.94], [-7.33, 1.83, 9.99], [-3.67, 0.7, 10.45], [-5.5, 4.2, 12.41], [-7.33, 0.38, 12.89], [-5.5, 3.07, 12.89], [-5.5, 1.94, 13.37], [-7.33, 0.07, 15.32], [-5.5, 1.63, 15.81], [-7.33, 4.32, 15.81], [-3.67, 3.19, 16.29], [-5.5, 1.32, 18.24], [-7.33, 2.88, 18.73], [-5.5, 0.19, 18.73], [-5.5, 4.44, 19.21], [-7.36, 2.53, 21.17], [-5.51, 4.06, 21.62], [-7.31, 1.45, 21.75], [-3.74, 0.35, 22.22], [-5.51, 3.79, 24.12], [-7.43, 0.05, 24.79], [-5.28, 2.85, 24.89], [-5.06, 1.9, 25.65], [-5.5, 7.06, 6.68], [-7.33, 8.53, 7.12], [-5.5, 5.9, 7.05], [-5.5, 10.1, 7.44], [-7.33, 8.34, 9.53], [-5.5, 9.9, 9.94], [-7.33, 7.21, 9.99], [-3.67, 6.07, 10.45], [-5.5, 9.58, 12.41], [-7.33, 5.76, 12.89], [-5.5, 8.45, 12.89], [-5.5, 7.32, 13.37], [-7.33, 5.45, 15.32], [-5.5, 7.01, 15.81], [-7.33, 9.7, 15.81], [-3.67, 8.57, 16.29], [-5.5, 6.7, 18.24], [-7.33, 8.26, 18.73], [-5.5, 5.57, 18.73], [-5.5, 9.82, 19.21], [-7.3, 7.95, 21.2], [-5.49, 9.54, 21.69], [-7.29, 6.81, 21.65], [-3.79, 5.66, 21.96], [-5.49, 9.31, 24.31], [-7.35, 5.41, 24.47], [-5.51, 8.2, 24.77], [-5.55, 7.01, 25.15], [-1.83, 1.68, 6.68], [-3.66, 3.15, 7.12], [-1.83, 0.52, 7.05], [-1.83, 4.72, 7.44], [-3.67, 2.97, 9.53], [-1.83, 4.52, 9.94], [-3.67, 1.83, 9.99], [-11.0, 0.7, 10.45], [-1.83, 4.2, 12.41], [-3.67, 0.38, 12.89], [-1.83, 3.07, 12.89], [-1.83, 1.94, 13.37], [-3.67, 0.07, 15.32], [-1.83, 1.63, 15.81], [-3.67, 4.32, 15.81], [0.0, 3.19, 16.29], [-1.83, 1.32, 18.24], [-3.67, 2.88, 18.73], [-1.83, 0.19, 18.73], [-1.83, 4.44, 19.21], [-3.63, 2.57, 21.17], [-1.82, 4.19, 21.63], [-3.69, 1.46, 21.7], [-10.92, 0.36, 22.12], [-1.76, 3.98, 24.13], [-3.51, 0.1, 24.66], [-1.73, 2.78, 24.45], [-1.71, 1.6, 24.75], [-1.83, 7.06, 6.68], [-3.66, 8.53, 7.12], [-1.83, 5.9, 7.05], [-1.83, 10.1, 7.44], [-3.67, 8.34, 9.53], [-1.83, 9.9, 9.94], [-3.67, 7.21, 9.99], [-11.0, 6.07, 10.45], [-1.83, 9.58, 12.41], [-3.67, 5.76, 12.89], [-1.83, 8.45, 12.89], [-1.83, 7.32, 13.37], [-3.67, 5.45, 15.32], [-1.83, 7.01, 15.81], [-3.67, 9.7, 15.81], [0.0, 8.57, 16.29], [-1.83, 6.7, 18.24], [-3.67, 8.26, 18.73], [-1.83, 5.57, 18.73], [-1.83, 9.82, 19.21], [-3.68, 7.99, 21.18], [-1.82, 9.61, 21.59], [-3.73, 6.83, 21.57], [-10.94, 5.7, 21.98], [-1.78, 9.4, 23.92], [-3.62, 5.4, 24.36], [-1.9, 8.18, 24.0], [-2.01, 6.97, 24.06], [-9.17, 1.68, 6.68], [-11.0, 3.15, 7.12], [-9.16, 0.52, 7.05], [-9.16, 4.72, 7.44], [-0.0, 2.97, 9.53], [-9.17, 4.52, 9.94], [-11.0, 1.83, 9.99], [-7.33, 0.7, 10.45], [-9.17, 4.2, 12.41], [0.0, 0.38, 12.89], [-9.17, 3.07, 12.89], [-9.17, 1.94, 13.37], [-11.0, 0.07, 15.32], [-9.17, 1.63, 15.81], [0.0, 4.32, 15.81], [-7.33, 3.19, 16.29], [-9.17, 1.32, 18.24], [0.0, 2.88, 18.73], [-9.17, 0.19, 18.73], [-9.17, 4.44, 19.21], [-0.01, 2.62, 21.16], [-9.17, 4.12, 21.65], [-10.97, 1.49, 21.64], [-7.27, 0.37, 22.33], [-9.21, 3.85, 24.23], [-10.98, -0.0, 24.56], [-9.25, 2.79, 24.83], [-9.28, 1.7, 25.43], [-9.17, 7.06, 6.68], [-11.0, 8.53, 7.12], [-9.16, 5.9, 7.05], [-9.16, 10.1, 7.44], [-0.0, 8.34, 9.53], [-9.17, 9.9, 9.94], [-11.0, 7.21, 9.99], [-7.33, 6.07, 10.45], [-9.17, 9.58, 12.41], [0.0, 5.76, 12.89], [-9.17, 8.45, 12.89], [-9.17, 7.32, 13.37], [-11.0, 5.45, 15.32], [-9.17, 7.01, 15.81], [0.0, 9.7, 15.81], [-7.33, 8.57, 16.29], [-9.17, 6.7, 18.24], [0.0, 8.26, 18.73], [-9.17, 5.57, 18.73], [-9.17, 9.82, 19.21], [-10.99, 8.01, 21.15], [-9.14, 9.56, 21.63], [-10.96, 6.86, 21.56], [-7.28, 5.66, 22.1], [-9.13, 9.33, 23.96], [-0.04, 5.7, 24.41], [-9.08, 8.13, 24.27], [-9.04, 6.95, 24.56], [-8.14, 7.48, 47.02], [-6.48, 8.93, 46.8], [-9.41, 1.79, 45.19], [-7.5, 5.68, 45.39], [-9.94, 8.1, 45.48], [-7.6, 10.64, 45.55], [-8.7, 9.32, 43.99], [-6.05, 1.1, 44.18], [-5.53, 6.48, 44.17], [-8.52, 3.83, 43.97], [-7.12, 7.87, 42.65], [-10.07, 10.68, 42.51], [-7.12, 2.49, 42.65], [-9.91, 5.18, 42.63], [-5.78, 3.84, 41.35], [-8.68, 6.53, 41.16], [-8.38, 1.16, 41.17], [-5.78, 9.22, 40.98], [-9.9, 2.51, 39.71], [-7.15, 5.17, 39.71], [-9.9, 7.87, 39.71], [-7.15, 10.58, 39.71], [-8.53, 9.22, 38.43], [-5.93, 1.15, 38.25], [-5.63, 6.53, 38.25], [-8.53, 3.84, 38.07], [-7.15, 7.89, 36.79], [-9.9, 10.55, 36.8], [-7.15, 2.49, 36.8], [-9.9, 5.2, 36.8], [-5.78, 3.84, 35.52], [-8.68, 6.53, 35.34], [-8.38, 1.16, 35.34], [-5.78, 9.22, 35.16], [-9.9, 2.51, 33.88], [-7.15, 5.17, 33.88], [-9.9, 7.87, 33.88], [-7.15, 10.58, 33.88], [-8.53, 9.22, 32.61], [-5.93, 1.15, 32.42], [-5.63, 6.53, 32.43], [-8.52, 3.88, 32.26], [-7.25, 7.81, 30.99], [-9.69, 0.02, 31.08], [-7.16, 2.55, 30.97], [-9.94, 5.12, 30.94], [-5.71, 3.77, 29.62], [-8.84, 6.52, 29.41], [-8.21, 1.18, 29.47], [-5.65, 9.01, 29.49], [-4.92, 1.93, 27.77], [-6.73, 5.74, 28.45], [-4.09, 7.89, 28.23], [-6.73, 10.62, 28.19], [-8.49, 9.52, 27.08], [-4.96, 6.29, 26.71], [-2.64, 7.48, 47.02], [-0.98, 8.93, 46.8], [-3.91, 1.79, 45.19], [-2.0, 5.68, 45.39], [-4.44, 8.1, 45.48], [-2.1, 10.64, 45.55], [-3.2, 9.32, 43.99], [-0.55, 1.1, 44.18], [-11.03, 6.48, 44.17], [-3.02, 3.83, 43.97], [-1.62, 7.87, 42.65], [-4.56, 10.68, 42.51], [-1.62, 2.49, 42.65], [-4.41, 5.18, 42.63], [-0.27, 3.84, 41.35], [-3.18, 6.53, 41.16], [-2.88, 1.16, 41.17], [-0.28, 9.22, 40.98], [-4.4, 2.51, 39.71], [-1.65, 5.17, 39.71], [-4.4, 7.87, 39.71], [-1.65, 10.58, 39.71], [-3.02, 9.22, 38.43], [-0.43, 1.15, 38.25], [-0.13, 6.53, 38.25], [-3.03, 3.84, 38.07], [-1.65, 7.89, 36.79], [-4.4, 10.55, 36.8], [-1.65, 2.49, 36.8], [-4.4, 5.2, 36.8], [-0.27, 3.84, 35.52], [-3.18, 6.53, 35.34], [-2.88, 1.16, 35.34], [-0.28, 9.22, 35.16], [-4.4, 2.51, 33.88], [-1.65, 5.17, 33.88], [-4.4, 7.87, 33.88], [-1.65, 10.58, 33.88], [-3.02, 9.22, 32.61], [-0.43, 1.15, 32.42], [-0.13, 6.53, 32.43], [-2.96, 3.77, 32.24], [-1.68, 7.88, 31.04], [-4.33, 10.59, 30.94], [-1.65, 2.47, 30.83], [-4.38, 5.1, 31.04], [-0.06, 3.61, 29.55], [-3.09, 6.36, 29.61], [-2.92, 1.2, 29.28], [-0.26, 9.45, 29.8], [-9.71, 1.12, 27.43], [-1.16, 5.52, 28.37], [-10.01, 8.26, 28.34], [-1.2, 0.01, 28.15], [-2.36, 8.96, 27.0], [-0.67, 7.51, 26.81]], "largest_force_eV_per_A": 0.067}, "notes_on_the_results": {"known_limit": "An outer plane is only partly filled on MgGeP₂(100) (which keeps P₂ of a plane of P₄). Such a face's bare levels may be far from a real surface's, and so may the line-up where the crystals hardly bond. The comparison with measurements didn't count these among its partly filled polar planes. Where a line on other endings gives only their values, their warnings weren't printed. Such an ending may have a field, charge in its bands, next to no gap or rearranged atoms, as about half of those in a test of junctions did. Our DFT code often warns that a k-mesh, which is shifted off Γ, lacks the crystal's symmetry. For 107 bulk crystals with that warning, the HSE06 gaps were within 0.1 eV of VASP's. Its effect on the slabs is untested. ", "warnings": ["The joined cell has rearranged, moving an atom of Mg in MgGeP₂ by 1.5 Å, and another search could end elsewhere."]}, "run_times": ["structure search with the learned potential PET-MAD and D3 (280 atoms): 1,199 s on 16 vCPUs (AMD EPYC).", "r²SCAN+rVV10 potentials and edges of a bulk crystal in our DFT code, 2 runs (4 to 8 atoms): 5 s each on 16 vCPUs (AMD EPYC).", "HSE06 band edges of a bulk crystal in our DFT code, 2 runs (4 to 8 atoms): 8 to 10 s each on 16 vCPUs (AMD EPYC, Intel Xeon).", "r²SCAN+rVV10 relaxation of a slab in our DFT code, 6 runs (112 to 280 atoms): 136 to 2,983 s each on 16 vCPUs (AMD EPYC, Intel Xeon).", "r²SCAN+rVV10 single point of a slab in our DFT code, 5 runs (112 to 280 atoms): 39 to 264 s each on 16 vCPUs (AMD EPYC, Intel Xeon)."]}